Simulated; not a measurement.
{"reaction": "Co(acac)2 + SiH(CH3)3 → CoH(acac) + Si(CH3)3(OC(CH3)(CHC(CH3)(O)))", "what": "Exchange of ligands in the gas: acac on Co changes places with H on the Si of SiH(CH3)3.", "abbreviations": {"acac": "acetylacetonate, C5H7O2"}, "about": "One reaction of two uncharged molecules in the gas. The first is a precursor for atomic layer or chemical vapour deposition, a fragment of one or the product of its earlier exchanges, and the other a co-reactant, etchant, by-product or radical that it may meet. Such reactions run where doses overlap, and are only analogues of those on a surface. The reaction was listed by rule, so the same pair may react faster in another way, and its molecules may never have been made. Each is taken as a monomer, though some, such as BH3 and many of Al's, dimerise. Formulas show which atoms are joined, and no multiple bonds.", "method": {"program": "PySCF 2.15.1, in Gaussian basis sets with density fitting. Elements beyond Kr have scalar-relativistic core potentials, and lighter ones no relativity.", "search": "The learned potential OrbMol-v2 searched each molecule's shapes, conformers and spins. It sought the path from random guesses with the bonds half made, and by drawing the free molecules together, and followed each saddle down on both sides. Isomers of one complex are taken to interconvert freely.", "structures": "The lowest few forms of each molecule and the lowest path's saddles were relaxed in ωB97X-D3(BJ), in def2-TZVP with def2-SVP on C and H. So were that path's intermediates, and the reactants' complex and the deepest one where the potential binds them by over 34 kJ/mol, in one whole spin. That functional also gave the harmonic vibrations (by finite differences), the dipoles, the Mayer bond orders and the Hirshfeld charges, whose free atoms are spherical, spin-restricted Hartree–Fock ones.", "energies": "Single points on those structures in def2-TZVPD, with no counterpoise correction. ωB97M-V is the main method, and each molecule has the spin that is lowest in it. Open shells are unrestricted, and so is a singlet saddle, pair's complex or molecule with a partly filled d shell, where ωB97X-D3(BJ) finds that lower. Those states were tested for stability only in that functional, from which the others start. The d⁰ molecules of Cr, Ru and Os were tested too, unless a doubt says otherwise, but are taken as open shells only where all four functionals prefer that by 8 kJ/mol or more, since exact exchange favours it. Other singlet molecules are restricted and untested. r²SCAN has no exact exchange, and usually puts barriers too low. Spin–orbit coupling is left out, but for the levels of free O, OH and halogen atoms, which are from separate first-order PBE0 runs in our DFT code.", "thermal_terms": "Ideal gases at 1 bar, of rigid rotors with unscaled harmonic vibrations, each in one conformer. The entropy of modes under about 100 cm⁻¹ is damped by Grimme's formula. All the methods share these terms.", "rates": "Transition-state theory from the free reactants over each saddle, with Eckart's tunnelling. That is in series with their meeting, as hard spheres 5 Å across, and with the products' parting, by detailed balance with such a meeting (or for a single product, with its falling apart at kT/h). They're forward rates, in the limit of high pressure, with any complex in a steady state. An error of 10 kJ/mol changes one eightfold at 300 °C. The shared entropies' error can be tenfold too, and isn't in the spread."}, "known_errors": ["Against measurements on small molecules, ωB97M-V missed three of our five marks. Its reaction enthalpies are off by 7 kJ/mol on average (8%) in 27 cases with no transition metal, which passed, and by 20 (24%) in 14 with one, which missed. Its 16 rates of abstraction are off threefold on average, which passed. Its 12 other rates are off twentyfold, and their changes between like cases by 106%, which missed. The worst are its only two of transition metals: Ti(NMe2)4 with NH3 is ten million times too slow, for no known reason, and Fe(CO)4 with H2, which changes spin, 20,000 times too fast. Its 20 activation energies are off by 7 kJ/mol (42%), which missed. In that order CCSD(T), which lacks that Ti case, is off by 6%, 16%, elevenfold, eightfold and 21%. Four more cases have no calculated rate. Nearly all the rates are of silanes and germanes, and none is of Mo, W, Ru, Rh or Ir, nor of an exchange between centres, a silylation, an addition to an oxo or a transfer of O.", "In 47 random cases with a rate, most of them small, a separate search from other random starts gave one over ten times higher in 1 (2%), by 300,000 times, and over ten times lower in 2.", "DFT refines only the potential's lowest saddle for a stage, unless that fails. "], "molecules": {"Co(acac)2": {"spin": "quartet", "reacting_bonds": ["Co–O 1.95 Å, order 0.48; summed over that group's 2 donor atoms, 0.97"], "charges_e": ["Co +0.43"], "dipole_D": 0.01, "symmetry_number": 4}, "SiH(CH3)3": {"spin": "singlet", "reacting_bonds": ["Si–H 1.49 Å, order 0.94"], "charges_e": ["Si +0.36"], "dipole_D": 0.64, "symmetry_number": 3}, "CoH(acac)": {"spin": "quartet", "reacting_bonds": ["Co–H 1.58 Å, order 0.98"], "charges_e": ["Co +0.37"], "dipole_D": 4.15, "symmetry_number": 1}, "Si(CH3)3(OC(CH3)(CHC(CH3)(O)))": {"spin": "singlet", "reacting_bonds": ["Si–O 1.68 Å, order 1.01"], "charges_e": ["Si +0.45"], "dipole_D": 4.16, "symmetry_number": 1}}, "reaction_enthalpy_at_298_K_kJ_mol": {"ωB97M-V": 133.9, "PW6B95-D3(BJ)": 139.1, "PBE0-D3(BJ)": 139.7, "r²SCAN-D4": 143.7, "range": "9.8 kJ/mol, 7% of their mean size", "signs": "agree"}, "of_which_zero_point_kJ_mol": -6.1, "reaction_entropy_at_298_K_J_mol_K": 41.8, "ωB97M-V_reaction_free_energy_at_1_bar_kJ_mol": {"100 °C": 118.5, "200 °C": 114.4, "300 °C": 110.2, "400 °C": 106.0}, "paths": [{"whole_spin": "quartet", "tries": 184, "path": "The lowest found. A lower one may exist.", "stages": [{"saddle_between": "the reactants' complex and the products' complex, by descents on the potential, whose saddle is like this one", "imaginary_mode_cm-1": "102i", "enthalpy_over_the_free_reactants_at_298_K_kJ_mol": {"ωB97M-V": 84.6, "PW6B95-D3(BJ)": 85.8, "PBE0-D3(BJ)": 90.0, "r²SCAN-D4": 83.8, "range": "6.2 kJ/mol, 7% of their mean size", "signs": "agree"}, "of_which_zero_point_kJ_mol": 3.0, "entropy_at_298_K_J_mol_K": -177.5, "parting": ["Co–O 2.04 Å, order 0.37; summed over that group's 2 donor atoms, 0.56", "Si–H 1.68 Å, order 0.53"], "forming": ["Co–H 1.68 Å, order 0.45", "Si–O 1.96 Å, order 0.48"], "other_bonds_between_the_two": ["Co–Si 2.76 Å, order 0.24"], "charge_on_the_first_reactants_atoms_e": 0.08, "spin_on_them": 2.92, "structure_Å": "Co 0.00 0.00 0.00; C -1.27 3.95 -0.91; H -0.30 4.45 -0.76; H -1.78 4.39 -1.78; H -1.86 4.12 0.00; C -1.04 2.47 -1.07; O -0.43 1.91 -0.10; C -1.49 1.82 -2.24; H -1.98 2.43 -2.99; C -1.34 0.45 -2.52; C -1.87 -0.10 -3.83; H -1.04 -0.58 -4.37; H -2.32 0.68 -4.46; H -2.62 -0.87 -3.61; O -0.79 -0.42 -1.76; C 4.20 -0.37 -0.87; H 4.27 0.73 -0.94; H 4.63 -0.84 -1.77; H 4.80 -0.70 0.00; C 2.77 -0.78 -0.64; O 2.04 0.04 -0.03; C 2.36 -2.08 -1.08; H 3.03 -2.63 -1.74; C 1.19 -2.69 -0.67; C 0.80 -4.05 -1.18; H 0.64 -4.72 -0.33; H 1.54 -4.47 -1.87; H -0.17 -3.95 -1.70; O 0.35 -2.16 0.17; C 1.97 -2.85 2.20; H 2.16 -3.04 3.27; H 2.87 -2.35 1.80; H 1.87 -3.82 1.69; Si 0.42 -1.76 2.09; H -0.60 -0.59 1.45; C -1.00 -2.78 2.75; H -1.37 -3.48 1.98; H -0.67 -3.37 3.62; H -1.84 -2.15 3.07; C 0.94 -0.41 3.31; H 1.45 -0.83 4.20; H 0.07 0.18 3.65; H 1.64 0.29 2.83"}], "lowest_complexes_found": [{"what": "the products' complex", "enthalpy_over_the_free_reactants_at_298_K_kJ_mol": {"ωB97M-V": 46.9, "PW6B95-D3(BJ)": 56.5, "PBE0-D3(BJ)": 58.2, "r²SCAN-D4": 54.3, "range": "11.3 kJ/mol, 21% of their mean size", "signs": "agree"}, "entropy_at_298_K_J_mol_K": -156.3, "parting": ["Co–O 2.08 Å, order 0.28", "Si–H 4.55 Å, order 0.00"], "forming": ["Co–H 1.60 Å, order 0.96", "Si–O 1.70 Å, order 0.92"], "charge_on_the_first_reactants_atoms_e": 0.01, "spin_on_them": 2.92}]}], "rates": {"°C": [100, 200, 300, 400], "log10_rate_constant_cm3_per_molecule_and_s": {"ωB97M-V": [-27.7, -25.1, -23.3, -22.1], "PW6B95-D3(BJ)": [-27.9, -25.2, -23.5, -22.2], "PBE0-D3(BJ)": [-28.4, -25.7, -23.8, -22.6], "r²SCAN-D4": [-27.8, -25.0, -23.3, -22.1], "range": [0.7, 0.7, 0.5, 0.5]}, "ωB97M-V_log10_chance_per_collision": [-18.1, -15.6, -13.9, -12.7], "ωB97M-V_limited_at_300_°C_by": "a saddle", "ωB97M-V_tunnelling_factor_at_the_highest_saddle": [1.0, 1.0, 1.0, 1.0]}, "run_times": ["search over shapes, conformers and spins, with the learned potential OrbMol-v2, 2 runs (27 to 29 atoms): 114 to 201 s each on 16 vCPUs (AMD EPYC, Intel Xeon).", "ωB97X-D3(BJ) relaxations and vibrations, and single points in four functionals, in PySCF (29 atoms): 11,269 s on 16 vCPUs (Intel Xeon).", "search over shapes, conformers and spins, with the learned potential OrbMol-v2, 2 runs (14 to 16 atoms): 17 to 45 s each on 4 vCPUs (AMD EPYC, Intel Xeon).", "ωB97X-D3(BJ) relaxations and vibrations, and single points in four functionals, in PySCF (14 atoms): 213 s on 4 vCPUs (AMD EPYC).", "ωB97X-D3(BJ) relaxations and vibrations, and single points in four functionals, in PySCF, 2 runs (16 to 27 atoms): 2,475 to 2,728 s each on 8 vCPUs (AMD EPYC).", "search for a reaction's path, with the learned potential OrbMol-v2 (43 atoms): 5,999 s on 16 vCPUs (AMD EPYC).", "ωB97X-D3(BJ) saddle search and vibrations, and single points in four functionals, in PySCF (43 atoms): 23,171 s on 32 vCPUs (Intel Xeon).", "ωB97X-D3(BJ) relaxation of a complex, its vibrations, and single points in four functionals, in PySCF (43 atoms): 23,074 s on 32 vCPUs (Intel Xeon).", "search for a reaction's path, with the learned potential OrbMol-v2 (43 atoms): 3,679 s on 32 vCPUs (AMD EPYC)."]}